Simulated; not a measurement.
{"property": "cleavage with guests", "host": "Co", "host_structure": "hcp", "plane": "(0 0 0 1)", "guest": "Bi on Co sites", "coverage": "4.78 per nm², which is 1 in 4 of the plane's own cells", "series": ["The cleavage of hcp Co on (0 0 0 1), with guests on Co sites, 1 in 4 cells", "The cleavage of hcp Co on (0 0 0 1), with Bi on Co sites"], "definition": "The guests lie in an ordered sheet at the cut. The work of separation is the energy to part the crystal at a cut, per unit area, and so is the sum of the two new faces' energies. The rigid one moves the two sides apart with no atom relaxed, and the traction is its slope with the opening. The relaxed work's change for each guest is the guest's energy on the new face less that in the crystal, which is the segregation energy in Rice and Wang's theory of embrittlement. A negative one weakens the crystal. The number of guests is fixed, as in a fast fracture, and every cell is neutral. The relaxed work takes them from their lowest form in the crystal to their lowest on a face, and the rigid one parts the crystal as it has relaxed around them. The rigid values are those of one cut. The cut one layer further along, or one that leaves the guests on the other half, can be weaker. Other defects of the same atoms in the crystal, such as an interstitial guest beside a vacancy, weren't searched, and may be lower. The z axis is the plane's normal, so a slab's upper face is (0 0 0 1).", "method": "PBEsol in VASP 6.6.1 (a patched build), on 32 sites that are 15.9 Å thick, in a cell of 4.91 × 4.91 Å at 60°, with about 12.5 Å of vacuum once they're apart. The learned potential PET-OMat ranked the plane's cuts, of which PBEsol's lowest was taken, and searched the clean faces for a reconstruction in this cell. It then relaxed the guest from the faces' outermost Co sites, and from each sort of Co site in the crystal, in 22 relaxations. PBEsol relaxed the lowest forms, and every value and structure here is DFT's. In the crystal the plane's lattice and the cell's lean were held, and its height relaxed on the coarser mesh, so the traction at no opening isn't quite zero. The guest was given no moment of its own in its relaxations. Proposed forms in which a layer peels off, or a whole dense plane of a clean face slides onto other sites, were left out, since in a metastable crystal they begin another phase. The slab's middle, with 8 of its atoms, was held as in the crystal. The rest was relaxed on 36 k-points, and the energy is on 81 k-points, with Methfessel–Paxton smearing of 0.16 eV and, where its faces differ, a dipole correction. A relaxation had that only if the slab has a gap and its two vacuum levels differ by over 1 eV. The closed cell has the same points in the plane, and its cut was opened by lengthening its third vector, with fewer points along that as it opens, which can move the curve's tail by up to 3% of the work. All values are from plane waves to 600 eV and the PAW datasets Co_sv_GW and Bi_d_GW. Stresses were corrected for the basis's Pulay stress. The runs had collinear spin, from a ferromagnetic start. r²SCAN, RPBE and r²SCAN+rVV10 repeated the key energies, and the traction at PBEsol's peak, as single points on its structures, strained to their own lattices, but for r²SCAN+rVV10, which is on r²SCAN's. The other functionals had the starting moments of PBEsol's magnetic states, and tried no others. Bader's charges are from critic2. Neighbours are listed out to 2.98 Å, or to 1.22 times the nearest one's distance if that is more, and gaps are those on the k-mesh. There is no spin–orbit coupling, zero-point motion or temperature.", "known_errors": "On the cases calculated so far, the main method missed its check against published measurements, most of them taken from abstracts or at second hand: against solutes' measured enthalpies of segregation to elements' surfaces, the sign was right in 63 of 69. The size was off by 85% (0.33 eV) at the median of 30, and typically 1.7 times the measured one, and the order was right in 87% of the pairs whose measurements differ by over 30%. In a few tests, a finer k-mesh, a thicker slab or single points in a second code, our DFT code, moved a guest's change in the relaxed work by about 0.01 eV, or under 1% of its cell's work. A harder search of 9 random cases moved none by over 0.01 eV. Those forms are included, but a face, or a guest on a site, may have a lower one too. The changes in the rigid work and the traction depend far more on the guest's form, and on how it lies to the cut: with N in AlN, two equally low forms give the first as 0.0 and −1.0 eV. r²SCAN overstates ferromagnetic metals' moments, so PBEsol is the main method here.", "change_in_the_relaxed_work_eV_per_guest": {"PBEsol": -3.74, "r2SCAN": -4.23, "RPBE": -3.64, "r2SCAN+rVV10": -4.19}, "agreement_on_that_change": "The methods agree on the sign. They span 0.59 eV, or 15% of their mean size.", "change_in_the_relaxed_work_percent": {"PBEsol": -56.6, "r2SCAN": -73.2, "RPBE": -69.9, "r2SCAN+rVV10": -62.7}, "change_in_the_rigid_work_eV_per_guest": {"PBEsol": -1.98, "r2SCAN": -2.21, "RPBE": -1.88, "r2SCAN+rVV10": -2.22}, "change_in_the_peak_traction_percent": {"PBEsol": -26.9, "r2SCAN": -39.6, "RPBE": -31.9, "r2SCAN+rVV10": -37.8}, "agreement_on_the_traction's_change": "The methods agree on the sign. They span 12.7 percentage points, or 37% of their mean size.", "relaxed_work_of_separation_J_per_m2": {"with_guests": {"PBEsol": 2.2, "r2SCAN": 1.172, "RPBE": 1.142, "r2SCAN+rVV10": 1.892}, "clean": {"PBEsol": 5.07, "r2SCAN": 4.38, "RPBE": 3.8, "r2SCAN+rVV10": 5.07}}, "peak_traction_GPa": {"with_guests": {"PBEsol": 26.5, "r2SCAN": 21.0, "RPBE": 19.7, "r2SCAN+rVV10": 22.9}, "clean": {"PBEsol": 36.3, "r2SCAN": 34.7, "RPBE": 28.9, "r2SCAN+rVV10": 36.9}}, "cut": {"bonds_broken_in_the_cell": "12 Co–Co of 2.44 Å", "outermost_atoms": "4 Co on both faces", "gap_between_its_atomic_planes_ang": 1.98}, "perfect_crystal_PBEsol": {"space_group": "P6_3/mmc (194)", "conventional_cell_to_which_the_indices_refer": {"a_ang": 2.457, "c_ang": 3.969, "gamma": 120.0}, "atoms": [{"element": "Co", "neighbours_ang": "6 Co at 2.439, 6 Co at 2.457", "bader_charge_e": 0.0, "moment_muB": 1.64}]}, "guest_in_the_crystal_PBEsol": {"distance_from_the_cut's_middle_ang": 1.1, "neighbours_ang": "6 Co at 2.457, 6 Co at 2.634", "bader_charge_e": 0.32, "moment_muB": -0.06, "expansion_along_the_normal_ang": 0.32, "starts_on_the_coarser_mesh": [{"start": "one of the search's", "ended": "as the one given"}], "structure": {"cell_ang": [[4.915, 0.0, 0.0], [2.457, 4.256, 0.0], [0.0, 0.0, 16.2]], "atoms_ang": ["Co -1.229 -0.745 1.183", "Co -1.229 0.709 3.114", "Co -1.229 -0.712 5.105", "Co -1.229 0.709 7.087", "Co -1.229 -0.712 9.070", "Co -1.229 0.709 11.060", "Co -1.229 -0.745 12.991", "Co 0.031 1.437 1.183", "Co -0.005 2.841 3.115", "Co 0.002 1.420 5.105", "Co 0.000 2.837 7.087", "Co 0.002 1.420 9.070", "Co -0.005 2.841 11.060", "Co 0.031 1.437 12.991", "Co 0.003 2.836 15.187", "Co 1.229 -0.709 1.042", "Co 1.229 0.703 3.115", "Co 1.229 -0.709 5.109", "Co 1.229 0.710 7.087", "Co 1.229 -0.709 9.066", "Co 1.229 0.703 11.060", "Co 1.229 -0.709 13.133", "Co 1.229 0.713 15.187", "Co 2.426 1.437 1.183", "Co 2.463 2.841 3.115", "Co 2.455 1.420 5.105", "Co 2.457 2.837 7.087", "Co 2.455 1.420 9.070", "Co 2.463 2.841 11.060", "Co 2.426 1.437 12.991", "Co 2.454 2.836 15.187", "Bi -1.229 0.709 15.187"]}}, "guest_on_a_face_PBEsol": {"face": "upper", "height_over_the_host's_outermost_atom_ang": 1.18, "neighbours_ang": "6 Co at 2.725", "bader_charge_e": 0.17, "moment_muB": -0.03, "work_function_eV": {"upper_face": 4.03, "lower_face": 5.14}, "moment_muB_per_cell": 49.52, "starts_on_the_coarser_mesh": [{"start": "one of the search's", "ended": "as the one given"}], "structure": {"cell_ang": [[4.915, 0.0, 0.0], [2.457, 4.256, 0.0], [0.0, 0.0, 26.4]], "atoms_ang": ["Co -1.229 -0.708 6.286", "Co -1.229 0.710 8.220", "Co -1.229 -0.707 10.230", "Co -1.229 0.710 12.203", "Co -1.229 -0.709 14.188", "Co -1.229 0.710 16.146", "Co -1.229 -0.683 18.161", "Co -0.001 1.419 6.286", "Co -0.001 2.838 8.217", "Co -0.002 1.418 10.230", "Co -0.001 2.838 12.203", "Co -0.001 1.419 14.188", "Co 0.007 2.833 16.183", "Co -0.023 1.406 18.161", "Co 0.001 2.837 20.071", "Co 1.228 -0.709 6.287", "Co 1.228 0.710 8.217", "Co 1.228 -0.709 10.228", "Co 1.228 0.710 12.203", "Co 1.228 -0.709 14.188", "Co 1.228 0.719 16.183", "Co 1.228 -0.709 18.151", "Co 1.228 0.712 20.071", "Co 2.457 1.419 6.286", "Co 2.456 2.838 8.217", "Co 2.458 1.418 10.230", "Co 2.457 2.838 12.203", "Co 2.457 1.419 14.188", "Co 2.449 2.833 16.183", "Co 2.479 1.406 18.161", "Co 2.454 2.837 20.071", "Bi -1.229 0.710 21.249"]}}, "clean_slab_PBEsol": {"work_function_eV": 5.13, "moment_muB_per_cell": 51.3, "largest_move_from_the_crystal's_sites_ang": 0.04}, "rigid_opening_with_guests_PBEsol": {"columns": ["opening_ang", "energy_J_per_m2", "traction_GPa", "largest_moment_muB"], "rows": ["0 | 0.0 | 0.04 | 1.66", "0.25 | 0.32 | 21.6 | 1.72", "0.45 | 0.812 | 26.4 | 1.74", "0.51 | 0.971 | 26.5 | 1.75", "0.65 | 1.338 | 25.7 | 1.76", "0.9 | 1.93 | 21.6 | 1.77", "1.4 | 2.78 | 12.6 | 1.78", "2.2 | 3.391 | 3.86 | 1.79", "apart | 3.627 | – | 1.79"]}, "rigid_opening_clean_PBEsol": {"columns": ["opening_ang", "energy_J_per_m2", "traction_GPa", "largest_moment_muB"], "rows": ["0 | 0.0 | -0.28 | 1.64", "0.25 | 0.416 | 28.7 | 1.7", "0.45 | 1.076 | 35.7 | 1.74", "0.54 | 1.403 | 36.3 | 1.75", "0.65 | 1.801 | 35.6 | 1.76", "0.9 | 2.638 | 30.7 | 1.77", "1.4 | 3.866 | 18.5 | 1.77", "2.2 | 4.782 | 6.15 | 1.76", "apart | 5.146 | – | 1.75"]}, "run_times": ["PBEsol relaxation of the crystal, in VASP (2 atoms): 621 s on 16 vCPUs (AMD EPYC).", "a search of cuts and their faces on the learned potential PET-OMat (8 atoms): 59 s on 16 vCPUs (Intel Xeon).", "PBEsol relaxation of a slab, in VASP (8 atoms): 302 s on 16 vCPUs (AMD EPYC).", "PBEsol relaxation of a slab, from a shake, in VASP (8 atoms): 1,439 s on 16 vCPUs (AMD EPYC).", "a search of faces in a wider cell on the learned potential PET-OMat (32 atoms): 174 s on 16 vCPUs (AMD EPYC).", "PBEsol relaxation of a slab, in VASP, 2 runs (32 atoms): 1,550 to 2,306 s each on 32 vCPUs (AMD EPYC).", "PBEsol relaxation of a slab, from a shake, in VASP (32 atoms): 11,668 s on 32 vCPUs (AMD EPYC).", "a search of a guest's sites on the learned potential PET-OMat (32 atoms): 58 s on 16 vCPUs (Intel Xeon).", "PBEsol single point of the closed cell, in VASP, 3 runs (32 atoms): 987 to 1,609 s each on 32 vCPUs (AMD EPYC, Intel Xeon).", "PBEsol single point of a slab, in VASP, 4 runs (32 atoms): 1,635 to 3,653 s each on 32 vCPUs (AMD EPYC).", "PBEsol single point of a partly opened cut, in VASP, 14 runs (32 atoms): 1,065 to 2,384 s each on 32 vCPUs (AMD EPYC, Intel Xeon).", "r²SCAN relaxation of the crystal, in VASP (2 atoms): 538 s on 16 vCPUs (AMD EPYC).", "r²SCAN single point of the closed cell, in VASP, 2 runs (32 atoms): 1,432 to 1,954 s each on 32 vCPUs (AMD EPYC).", "r²SCAN single point of a slab, in VASP, 4 runs (32 atoms): 1,884 to 4,671 s each on 32 vCPUs (AMD EPYC, Intel Xeon).", "r²SCAN single point of a partly opened cut, in VASP, 2 runs (32 atoms): 2,935 to 2,980 s each on 32 vCPUs (AMD EPYC, Intel Xeon).", "RPBE relaxation of the crystal, in VASP (2 atoms): 219 s on 16 vCPUs (AMD EPYC).", "RPBE single point of the closed cell, in VASP, 2 runs (32 atoms): 1,320 to 1,351 s each on 32 vCPUs (AMD EPYC, Intel Xeon).", "RPBE single point of a slab, in VASP, 4 runs (32 atoms): 1,266 to 3,143 s each on 32 vCPUs (AMD EPYC, Intel Xeon).", "RPBE single point of a partly opened cut, in VASP, 2 runs (32 atoms): 1,412 to 1,436 s each on 32 vCPUs (AMD EPYC, Intel Xeon).", "r²SCAN+rVV10 single point of the closed cell, in VASP, 2 runs (32 atoms): 2,152 to 2,296 s each on 32 vCPUs (AMD EPYC, Intel Xeon).", "r²SCAN+rVV10 single point of a slab, in VASP, 4 runs (32 atoms): 2,270 to 3,450 s each on 32 vCPUs (AMD EPYC, Intel Xeon).", "r²SCAN+rVV10 single point of a partly opened cut, in VASP, 2 runs (32 atoms): 3,358 to 4,367 s each on 32 vCPUs (AMD EPYC).", "PBEsol relaxation of the crystal with its guest, in VASP (32 atoms): 2,927 s on 32 vCPUs (AMD EPYC)."]}